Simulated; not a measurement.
{"material": "amorphous Si₇₃Sc₂₇ oxide", "family": "silicate, aluminate and oxynitride glasses", "design": {"Al": 0, "Mg": 0, "Sr": 0, "La": 0, "Y": 0, "Sc": 27, "Ta": 0, "Ti": 0, "nitrogen": 0}, "nominal_atomic_percent": {"Si": 25.48, "Sc": 9.42, "O": 65.1}, "method": "One small cell of this glass, which a learned potential quenched from the melt. r²SCAN in the DFT code relaxed the atoms without spin, in a cell whose volume the potential had set, and HSE06 was run on the result. A gap lies between a cell's highest filled and lowest empty levels at Γ, so tail and defect states count. The formation energy is from the elements' crystals and O₂ and N₂ molecules, with no correction. The quench is many orders of magnitude faster than any real melt's, and the glass has no hydrogen or pores, so a deposited film may be denser or lighter. This composition may crystallise or unmix when it is really melted.", "check_against_measurements": "None of these values has been checked against measurements.", "atoms_in_the_cell": {"O": 51, "Sc": 6, "Si": 21}, "shows_crystalline_order": false, "formation_energy_ev_per_atom": -3.07, "r2scan_gap_ev": 4.375, "hse06_gap_ev": 5.751, "relaxation": {"converged": true, "steps": 6, "energy_change_ev": -0.148, "largest_force_left_ev_per_angstrom": 0.033}, "structure_from_the_learned_potential": {"cubic_cell_side_angstrom": 10.395, "positions_angstrom": {"O": [[0.442, 3.785, 2.284], [3.649, 0.533, 1.437], [4.586, 3.182, 8.564], [0.663, 4.573, 4.777], [3.339, 1.788, 6.657], [2.777, 5.999, 9.402], [5.235, 5.891, 6.248], [6.457, 7.537, 2.135], [4.433, 6.874, 0.968], [3.684, 4.223, 4.966], [2.758, 1.486, 9.392], [8.844, 3.193, 3.996], [10.183, 5.873, 6.871], [9.183, 8.202, 4.25], [9.695, 0.43, 3.523], [8.389, 5.75, 4.258], [2.234, 5.73, 1.636], [0.872, 0.014, 5.596], [7.97, 0.82, 1.011], [7.664, 6.608, 7.022], [3.201, 9.58, 6.348], [6.069, 2.719, 0.373], [8.666, 9.001, 2.013], [1.045, 9.489, 7.925], [2.014, 3.601, 7.784], [1.35, 7.781, 5.791], [7.713, 9.694, 6.977], [0.472, 7.486, 9.461], [3.91, 0.667, 4.206], [6.083, 5.158, 9.591], [1.799, 10.181, 3.108], [0.11, 5.059, 0.185], [7.373, 1.324, 8.972], [8.578, 3.238, 0.267], [5.556, 0.371, 6.21], [8.845, 4.972, 8.756], [6.279, 4.221, 4.426], [4.728, 10.13, 9.515], [1.028, 2.175, 4.275], [9.983, 9.856, 10.213], [4.087, 8.73, 2.874], [7.48, 8.875, 10.095], [5.796, 7.726, 8.334], [2.188, 9.47, 10.255], [8.114, 5.943, 0.771], [7.296, 10.054, 4.239], [4.032, 4.26, 0.543], [6.013, 8.225, 5.665], [8.178, 4.132, 6.331], [4.689, 6.242, 3.623], [10.35, 6.374, 2.632]], "Sc": [[0.97, 5.794, 8.678], [6.37, 7.014, 10.237], [6.498, 9.959, 8.592], [8.356, 6.93, 2.606], [0.01, 6.633, 4.91], [2.149, 3.481, 5.738]], "Si": [[8.674, 5.394, 7.223], [8.868, 4.773, 10.342], [7.863, 4.295, 4.735], [0.817, 9.045, 9.475], [3.164, 2.504, 8.208], [4.97, 5.151, 4.811], [6.736, 9.688, 5.732], [6.121, 7.111, 6.868], [3.419, 10.217, 2.87], [4.906, 7.376, 2.509], [5.239, 3.837, 9.924], [0.705, 5.296, 1.725], [0.042, 3.435, 3.792], [3.989, 0.488, 5.831], [7.495, 2.026, 0.003], [3.381, 0.19, 10.233], [3.344, 5.719, 0.464], [8.697, 9.57, 3.579], [8.548, 9.766, 0.548], [0.786, 0.535, 4.095], [1.599, 9.212, 6.444]]}}, "structure_relaxed_by_dft": {"cubic_cell_side_angstrom": 10.395, "positions_angstrom": {"O": [[0.398, 3.777, 2.321], [3.659, 0.533, 1.427], [4.611, 3.182, 8.557], [0.657, 4.556, 4.815], [3.385, 1.772, 6.634], [2.693, 5.938, 9.432], [5.226, 5.888, 6.269], [6.437, 7.524, 2.093], [4.402, 6.84, 0.952], [3.667, 4.25, 4.957], [2.754, 1.496, 9.367], [8.816, 3.198, 4.036], [10.162, 5.964, 6.847], [9.183, 8.197, 4.253], [9.698, 0.426, 3.543], [8.363, 5.76, 4.267], [2.246, 5.654, 1.682], [0.915, 0.037, 5.594], [7.981, 0.837, 1.029], [7.631, 6.618, 7.098], [3.213, 9.558, 6.378], [6.075, 2.692, 0.345], [8.662, 9.007, 2.012], [1.027, 9.482, 7.918], [2.059, 3.578, 7.713], [1.358, 7.812, 5.744], [7.737, 9.666, 6.97], [0.43, 7.528, 9.486], [3.897, 0.622, 4.21], [6.1, 5.155, 9.594], [1.79, 10.174, 3.082], [0.113, 5.064, 0.23], [7.44, 1.299, 8.972], [8.562, 3.254, 0.229], [5.574, 0.315, 6.216], [8.982, 5.013, 8.751], [6.263, 4.213, 4.458], [4.744, 10.193, 9.495], [1.007, 2.172, 4.262], [9.98, 9.889, 10.217], [4.07, 8.715, 2.85], [7.483, 8.894, 10.087], [5.739, 7.752, 8.333], [2.196, 9.477, 10.236], [8.119, 5.959, 0.755], [7.303, 10.039, 4.238], [4.044, 4.233, 0.531], [6.045, 8.191, 5.646], [8.172, 4.169, 6.356], [4.708, 6.246, 3.631], [10.355, 6.377, 2.646]], "Sc": [[0.879, 5.844, 8.72], [6.356, 7.026, 10.207], [6.519, 9.985, 8.568], [8.341, 6.917, 2.599], [0.028, 6.664, 4.896], [2.167, 3.438, 5.717]], "Si": [[8.678, 5.436, 7.221], [8.878, 4.785, 10.342], [7.845, 4.311, 4.764], [0.808, 9.083, 9.477], [3.197, 2.503, 8.186], [4.968, 5.165, 4.831], [6.768, 9.652, 5.732], [6.097, 7.119, 6.885], [3.41, 10.205, 2.849], [4.887, 7.361, 2.487], [5.255, 3.823, 9.92], [0.704, 5.271, 1.76], [0.01, 3.438, 3.835], [4.015, 0.449, 5.837], [7.507, 2.014, 10.388], [3.389, 0.206, 10.21], [3.317, 5.67, 0.469], [8.699, 9.568, 3.574], [8.538, 9.78, 0.545], [0.797, 0.536, 4.093], [1.61, 9.225, 6.444]]}}, "run_times": ["a learned potential's quench at 7 K/ps in LAMMPS, 4 melts to a run, 4 runs (401 atoms): 3,679 to 5,238 s each on 4 vCPUs (AMD EPYC).", "a learned potential's quench of 6 small cells in LAMMPS (80 atoms): 275 s on 4 vCPUs (AMD EPYC).", "r²SCAN relaxation, 6 runs (78 to 83 atoms): 38 to 68 s each on 16 vCPUs (AMD EPYC).", "r²SCAN single point, 6 runs (78 to 83 atoms): 6 to 8 s each on 16 vCPUs (AMD EPYC).", "HSE06 single point, 6 runs (78 to 83 atoms): 12 to 23 s each on 16 vCPUs (AMD EPYC, Intel Xeon)."]}